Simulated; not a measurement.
{"material": "P-3m1 SrMg₂Sb₂(0001) on Pnma Nd₂S₃(101)", "family": "junctions of semiconductors and insulators", "design": {"substrate": "Nd2S3", "film": "SrMg2Sb2", "fit": 1}, "method": "One abrupt interface between two stoichiometric slabs in vacuum, at 0 K, with the film strained to the substrate. Indices are on the axes of each space group's standard setting. Each crystal was relaxed beforehand in r²SCAN+rVV10 in VASP. The learned potential PET-MAD ranked its faces and endings, and with D3 chose the arrangement, and but for magnetic metals and some other magnets set the film's thinning and inner displacements and each slab's far face, which DFT holds as they are. r²SCAN+rVV10 in our DFT code (PAW, 480 eV, dipole correction) relaxed up to 6 Å on each side of the interface, and the same atoms of each slab alone, for up to three pairs of endings. The values are those of the pair with the highest work of separation less the cost of its two cuts, which is the potential's less what the bare slabs gain in DFT. Band edges are those of the unstrained bulk crystals in HSE06, plus any spin–orbit shift from r²SCAN in VASP, lined up by the atoms' potentials in each slab's middle, and followed to the interface along any field there.", "check_against_measurements": {"summary": "The valence offsets were compared with published measurements on 103 pairs, whatever face was measured, and the conduction offsets on 40, many of them derived from measured gaps. They were 0.91 and 0.93 eV off (root mean square). Half of the valence offsets were within 0.38 eV, but 19 missed by over 1 eV, and the worst by 3.9 eV. Sorted afterwards, those with a face that is said to be made neutral by a partly filled plane, or with a warning of a field, did no better than predicting no change, and those with a gap of over 6 eV were about 1.2 eV off. The work and the dipole are unchecked. About a fifth of the library was added after this comparison: most of its magnets, ordered alloys and semimetals, every crystal of over 24 atoms, and those with Pr, Nd or a noble gas.", "properties": {"valence offset": {"bar": "missed, with a mean error in a change of 0.92 eV, against a bar of 0.35 and 1.76 for predicting no change", "least_change_taken_as_resolved": "0.95 eV"}, "conduction offset": {"bar": "missed, with a mean error in a change of 0.70 eV, against a bar of 0.35 and 1.42 for predicting no change", "least_change_taken_as_resolved": "0.95 eV"}}}, "warnings": ["The 4f electrons of Nd are held in the core, as for a trivalent atom, by pslibrary's PAW files with an added f projector that was set by agreement with VASP.", "In real Nd₂S₃, 4f levels can lie inside this gap, which may then be narrower, and neither code has them.", "Nothing tests how far the two crystals would react in time, or whether this interface could be grown. Other faces, endings or oxygen contents can give very different values."], "caution": "Some of these results are doubtful; see the notes after them.", "substrate": {"formula": "Nd2S3", "space_group": "Pnma", "lattice_lengths_A": [7.478, 4.044, 15.62], "face": "(101)", "cells_in_the_ending": 1, "outer_planes_before_relaxing": "Nd, S₂ at 0.8 Å, NdS at 1.8 Å, Nd₂ at 2.6 Å", "on_the_relaxed_bare_face": "each element's outermost atom lies at a depth of 0.0 Å for Nd and 0.2 Å for S", "hse06_gap_eV": 1.43, "r2scan_rvv10_gap_without_spin_orbit_coupling_eV": 1.03, "spin_orbit_coupling_included": true, "bare_ionisation_energy_eV": 5.16, "bare_electron_affinity_eV": 3.74}, "film": {"formula": "SrMg2Sb2", "space_group": "P-3m1", "lattice_lengths_A": [4.714, 4.714, 7.824], "face": "(0001)", "cells_in_the_ending": 1, "outer_planes_before_relaxing": "Mg, Sb at 0.9 Å, Sr at 2.9 Å", "on_the_relaxed_bare_face": "each element's outermost atom lies at a depth of 0.0 Å for Mg, 0.5 Å for Sb and 2.6 Å for Sr", "note": "The lattice lengths are the unstrained crystal's, and the bare levels the strained film's.", "hse06_gap_eV": 1.29, "r2scan_rvv10_gap_without_spin_orbit_coupling_eV": 1.3, "spin_orbit_coupling_included": true, "bare_ionisation_energy_eV": 4.27, "bare_electron_affinity_eV": 2.97}, "fit": "7 cells of SrMg₂Sb₂(0001) on 2 of Nd₂S₃(101), with [1-100] along [010], in 140.1 Å² and 265 atoms; the film is strained by +5.0% and −0.9% in the plane and −1.1% along its normal", "values": {"valence_offset_eV": 1.31, "conduction_offset_eV": 1.17, "work_of_separation_J_per_m2": 0.71, "shortest_distance_across_A": 2.55, "interface_dipole_eV": 0.41, "alignment": "staggered (type II), with the lower conduction edge in Nd₂S₃ and the higher valence edge in SrMg₂Sb₂"}, "standard_errors": {"valence_offset_eV": 0.2, "conduction_offset_eV": 0.2, "interface_dipole_eV": 0.2}, "definitions": {"valence_offset_eV": "The film's valence edge less the substrate's.", "conduction_offset_eV": "The film's conduction edge less the substrate's.", "work_of_separation_J_per_m2": "The energy to part the interface into two relaxed slabs, with the film still strained.", "shortest_distance_across_A": "The shortest distance between an atom of the substrate and one of the film.", "interface_dipole_eV": "How far joining raises the film's levels against the substrate's, from where a common vacuum level puts them.", "standard_errors": "Rough allowances for tied endings, a field in a slab, charge in r²SCAN's bands or a semimetal's gap on the k-mesh. They aren't statistical, and leave out the method's own error."}, "search": ["the learned potential PET-MAD, with D3's dispersion, relaxed 32 placings, and has a work of separation of 0.72 J/m² for this one", "Nd₂S₃ ends, before relaxing and in one cell of its face, in Nd, S₂ at 0.8 Å, NdS at 1.8 Å, Nd₂ at 2.6 Å", "SrMg₂Sb₂ ends, before relaxing and in one cell of its face, in Mg, Sb at 0.9 Å, Sr at 2.9 Å", "the potential has no spin, and was given La in place of Nd"], "other_endings": [], "bonding": "shortest distance across 2.55 Å (Mg–S, the film's atom first); contacts within 1.17 times their covalent radii and 0.7 Å of both atoms' shortest: Mg–S 4.3 per nm² at 2.55–2.61 Å, Sb–Nd 2.9 per nm² at 3.11–3.96 Å", "structure": {"cell_A": [[-8.087, 0.0, 0.0], [-4.044, -17.318, 0.0], [0.0, 0.0, 64.0]], "symbols": "Nd S S S Nd Nd Nd S S S S S S Nd Nd Nd S S Nd S S Nd S S Nd Nd Nd S S S S S S Nd Nd Nd S S Nd S S Nd S S Nd Nd Nd S S S S S S Nd Nd Nd S S Nd S S Nd S S Nd Nd Nd S S S S S S Nd Nd Nd S S S Nd Nd S S S Nd Nd Nd S S S S S S Nd Nd Nd S S Nd S S Nd S S Nd Nd Nd S S S S S S Nd Nd Nd S S Nd S S Nd S S Nd Nd Nd S S S S S S Nd Nd Nd S S Nd S S Nd S S Nd Nd Nd S S S S S S Nd Nd Nd S S S Nd Mg Sb Sr Sb Mg Mg Sb Sr Sb Mg Mg Sb Sr Sb Mg Mg Sb Sr Sb Mg Mg Sb Sr Sb Mg Mg Sb Sr Sb Mg Mg Sb Sr Sb Mg Mg Sb Sr Sb Mg Mg Sb Sr Sb Mg Mg Sb Sr Sb Mg Mg Sb Sr Sb Mg Mg Sb Sr Sb Mg Mg Sb Sr Sb Mg Mg Sb Sr Sb Mg Mg Sb Sr Sb Mg Mg Sb Sr Sb Mg Mg Sb Sr Sb Mg Mg Sb Sr Sb Mg Mg Sb Sr Sb Mg Mg Sb Sr Sb Mg Mg Sb Sr Sb Mg", "substrate_atoms": 160, "positions_from_the_learned_potential_A": [[-7.08, -7.5, 7.01], [-5.06, -5.45, 7.23], [-5.05, -9.41, 7.28], [-5.05, -12.6, 8.17], [-7.07, -14.51, 8.84], [-7.08, -4.46, 9.2], [-7.07, -10.69, 9.25], [-7.07, -1.8, 9.4], [-5.05, -16.12, 9.76], [-7.08, -7.53, 9.79], [-5.05, -4.49, 11.16], [-7.08, -13.15, 11.29], [-5.05, -10.24, 11.3], [-5.05, -1.42, 11.31], [-5.05, -7.4, 11.82], [-5.05, -14.87, 12.44], [-7.07, -16.86, 12.57], [-7.08, -2.53, 13.43], [-7.08, -10.97, 13.52], [-7.08, -6.28, 13.53], [-5.05, -8.99, 14.33], [-5.05, -4.29, 14.33], [-5.05, -12.73, 14.42], [-5.05, -15.75, 15.23], [-7.08, -0.45, 15.42], [-7.08, -7.86, 16.01], [-7.08, -13.88, 16.28], [-7.08, -5.02, 16.39], [-5.05, -2.1, 16.5], [-7.08, -10.81, 16.62], [-5.05, -7.68, 17.98], [-7.08, -16.39, 18.1], [-5.05, -13.48, 18.21], [-5.05, -4.61, 18.32], [-5.05, -10.63, 18.59], [-5.05, -0.73, 19.18], [-7.08, -2.74, 19.37], [-7.08, -5.76, 20.18], [-7.08, -14.2, 20.27], [-7.08, -9.5, 20.27], [-5.05, -12.22, 21.07], [-5.05, -7.52, 21.08], [-5.05, -15.96, 21.17], [-5.05, -1.66, 21.98], [-7.08, -3.68, 22.16], [-7.08, -11.09, 22.75], [-7.08, -17.11, 23.02], [-7.08, -8.24, 23.13], [-5.05, -5.33, 23.25], [-7.08, -14.04, 23.37], [-5.05, -10.9, 24.72], [-7.08, -2.31, 24.84], [-5.05, -16.7, 24.96], [-5.05, -7.84, 25.07], [-5.05, -13.86, 25.34], [-5.05, -3.95, 25.93], [-7.08, -5.97, 26.11], [-7.08, -8.99, 26.92], [-7.08, -0.11, 27.01], [-7.08, -12.73, 27.02], [-5.05, -15.44, 27.82], [-5.05, -10.75, 27.82], [-5.05, -1.87, 27.91], [-5.07, -4.87, 28.8], [-7.08, -6.88, 28.97], [-7.08, -14.28, 29.48], [-7.07, -3.0, 30.03], [-7.08, -11.42, 30.01], [-5.06, -8.53, 30.25], [-7.03, -17.22, 30.09], [-5.05, -14.15, 31.48], [-7.01, -5.54, 31.7], [-5.04, -2.56, 31.95], [-5.06, -10.96, 31.98], [-5.05, -17.29, 32.04], [-5.07, -7.1, 32.82], [-7.2, -9.02, 33.25], [-6.99, -12.16, 33.81], [-7.03, -16.23, 34.02], [-4.92, -14.26, 34.26], [-3.03, -7.5, 7.01], [-9.1, -5.45, 7.23], [-9.1, -9.41, 7.28], [-9.1, -12.6, 8.17], [-11.12, -14.51, 8.84], [-3.03, -4.46, 9.2], [-3.03, -10.69, 9.25], [-3.03, -1.8, 9.4], [-9.09, -16.12, 9.76], [-3.03, -7.53, 9.79], [-9.1, -4.49, 11.16], [-11.12, -13.15, 11.29], [-9.1, -10.24, 11.3], [-1.01, -1.42, 11.31], [-9.1, -7.4, 11.82], [-9.1, -14.87, 12.44], [-11.12, -16.86, 12.57], [-3.03, -2.53, 13.43], [-3.03, -10.97, 13.52], [-3.03, -6.28, 13.53], [-9.1, -8.99, 14.33], [-1.01, -4.29, 14.33], [-9.1, -12.73, 14.42], [-9.1, -15.75, 15.23], [-3.03, -0.45, 15.42], [-3.03, -7.86, 16.01], [-11.12, -13.88, 16.28], [-3.03, -5.02, 16.39], [-1.01, -2.1, 16.5], [-3.03, -10.81, 16.62], [-9.1, -7.68, 17.98], [-11.12, -16.39, 18.1], [-9.1, -13.48, 18.21], [-9.1, -4.61, 18.32], [-9.1, -10.63, 18.59], [-1.01, -0.73, 19.18], [-3.03, -2.74, 19.37], [-3.03, -5.76, 20.18], [-11.12, -14.2, 20.27], [-3.03, -9.5, 20.27], [-9.1, -12.22, 21.07], [-9.1, -7.52, 21.08], [-9.1, -15.96, 21.17], [-1.01, -1.66, 21.98], [-3.03, -3.68, 22.16], [-3.03, -11.09, 22.75], [-11.12, -17.11, 23.02], [-3.03, -8.24, 23.13], [-9.1, -5.33, 23.25], [-11.12, -14.04, 23.37], [-9.1, -10.9, 24.72], [-3.03, -2.31, 24.84], [-9.1, -16.7, 24.96], [-9.1, -7.84, 25.07], [-9.1, -13.86, 25.34], [-1.01, -3.95, 25.93], [-3.03, -5.97, 26.11], [-3.03, -8.99, 26.92], [-3.03, -0.11, 27.01], [-3.03, -12.73, 27.02], [-9.1, -15.44, 27.82], [-9.1, -10.75, 27.82], [-1.01, -1.87, 27.91], [-9.1, -4.88, 28.83], [-3.05, -6.87, 28.97], [-11.12, -14.3, 29.48], [-3.04, -3.0, 30.01], [-3.03, -11.43, 30.02], [-9.12, -8.49, 30.22], [-11.14, -17.24, 30.11], [-9.1, -14.18, 31.5], [-3.14, -5.56, 31.64], [-1.03, -2.64, 31.99], [-9.09, -10.88, 32.01], [-9.07, -17.2, 31.96], [-9.14, -6.86, 32.75], [-2.98, -9.01, 33.37], [-2.96, -12.32, 34.01], [-11.06, -16.43, 33.92], [-8.92, -14.14, 34.32], [-5.61, -13.06, 56.99], [-6.92, -10.59, 56.48], [-4.24, -10.59, 54.4], [-5.57, -13.06, 52.43], [-6.89, -10.59, 51.56], [-5.6, -13.06, 49.54], [-6.91, -10.59, 48.67], [-4.22, -10.59, 46.68], [-5.57, -13.06, 44.69], [-6.89, -10.59, 43.82], [-5.6, -13.06, 41.8], [-6.91, -10.59, 40.93], [-4.3, -10.45, 38.9], [-5.63, -13.23, 37.2], [-7.15, -10.21, 35.47], [-9.65, -15.54, 56.99], [-10.96, -13.07, 56.48], [-8.28, -13.07, 54.4], [-9.62, -15.54, 52.43], [-10.93, -13.06, 51.56], [-9.64, -15.54, 49.54], [-10.96, -13.06, 48.67], [-8.27, -13.07, 46.68], [-9.62, -15.54, 44.69], [-10.93, -13.06, 43.82], [-9.64, -15.54, 41.8], [-10.96, -13.06, 40.93], [-8.25, -13.0, 39.06], [-9.63, -15.41, 37.23], [-11.03, -12.73, 36.6], [-5.61, -3.17, 56.99], [-6.92, -0.7, 56.48], [-4.24, -0.7, 54.4], [-5.57, -3.17, 52.43], [-6.89, -0.69, 51.56], [-5.6, -3.17, 49.54], [-6.91, -0.69, 48.67], [-4.22, -0.7, 46.68], [-5.57, -3.17, 44.69], [-6.89, -0.69, 43.82], [-5.6, -3.17, 41.8], [-6.91, -0.69, 40.93], [-4.23, -0.78, 38.99], [-5.55, -3.04, 36.77], [-6.9, -0.48, 36.03], [-1.57, -0.69, 56.99], [-6.92, -15.54, 56.48], [-4.24, -15.54, 54.4], [-1.53, -0.69, 52.43], [-6.89, -15.54, 51.56], [-1.56, -0.69, 49.54], [-6.91, -15.54, 48.67], [-4.22, -15.54, 46.68], [-1.53, -0.69, 44.69], [-6.89, -15.54, 43.82], [-1.56, -0.69, 41.8], [-6.91, -15.54, 40.93], [-4.22, -15.61, 39.05], [-1.42, -0.86, 37.1], [-6.93, -15.9, 36.58], [-5.61, -8.12, 56.99], [-6.92, -5.64, 56.48], [-4.24, -5.64, 54.4], [-5.57, -8.12, 52.43], [-6.89, -5.64, 51.56], [-5.6, -8.12, 49.54], [-6.91, -5.64, 48.67], [-4.22, -5.64, 46.68], [-5.57, -8.12, 44.69], [-6.89, -5.64, 43.82], [-5.6, -8.12, 41.8], [-6.91, -5.64, 40.93], [-4.15, -5.65, 38.78], [-5.54, -7.99, 36.66], [-6.88, -5.48, 36.26], [-1.57, -5.64, 56.99], [-2.87, -3.17, 56.48], [-8.28, -3.17, 54.4], [-1.53, -5.64, 52.43], [-2.84, -3.17, 51.56], [-1.56, -5.64, 49.54], [-2.87, -3.17, 48.67], [-8.27, -3.17, 46.68], [-1.53, -5.64, 44.69], [-2.84, -3.17, 43.82], [-1.56, -5.64, 41.8], [-2.87, -3.17, 40.93], [-8.19, -3.17, 38.94], [-1.58, -5.77, 36.36], [-2.82, -3.16, 36.13], [-9.65, -10.59, 56.99], [-2.87, -8.12, 56.48], [-8.28, -8.12, 54.4], [-9.62, -10.59, 52.43], [-2.84, -8.12, 51.56], [-9.64, -10.59, 49.54], [-2.87, -8.12, 48.67], [-8.27, -8.12, 46.68], [-9.62, -10.59, 44.69], [-2.84, -8.12, 43.82], [-9.64, -10.59, 41.8], [-2.87, -8.12, 40.93], [-8.23, -8.06, 38.84], [-9.48, -10.53, 37.15], [-2.86, -8.5, 35.84]], "relaxed_positions_A": [[-7.08, -7.5, 7.01], [-5.06, -5.45, 7.23], [-5.05, -9.41, 7.28], [-5.05, -12.6, 8.17], [-7.07, -14.51, 8.84], [-7.08, -4.46, 9.2], [-7.07, -10.69, 9.25], [-7.07, -1.8, 9.4], [-5.05, -16.12, 9.76], [-7.08, -7.53, 9.79], [-5.05, -4.49, 11.16], [-7.08, -13.15, 11.29], [-5.05, -10.24, 11.3], [-5.05, -1.42, 11.31], [-5.05, -7.4, 11.82], [-5.05, -14.87, 12.44], [-7.07, -16.86, 12.57], [-7.08, -2.53, 13.43], [-7.08, -10.97, 13.52], [-7.08, -6.28, 13.53], [-5.05, -8.99, 14.33], [-5.05, -4.29, 14.33], [-5.05, -12.73, 14.42], [-5.05, -15.75, 15.23], [-7.08, -0.45, 15.42], [-7.08, -7.86, 16.01], [-7.08, -13.88, 16.28], [-7.08, -5.02, 16.39], [-5.05, -2.1, 16.5], [-7.08, -10.81, 16.62], [-5.05, -7.68, 17.98], [-7.08, -16.39, 18.1], [-5.05, -13.48, 18.21], [-5.05, -4.61, 18.32], [-5.05, -10.63, 18.59], [-5.05, -0.73, 19.18], [-7.08, -2.74, 19.37], [-7.08, -5.76, 20.18], [-7.08, -14.2, 20.27], [-7.08, -9.5, 20.27], [-5.05, -12.22, 21.07], [-5.05, -7.52, 21.08], [-5.05, -15.96, 21.17], [-5.05, -1.66, 21.98], [-7.08, -3.68, 22.16], [-7.08, -11.09, 22.75], [-7.08, -17.11, 23.02], [-7.08, -8.24, 23.13], [-5.05, -5.33, 23.25], [-7.08, -14.04, 23.37], [-5.05, -10.9, 24.72], [-7.08, -2.31, 24.84], [-5.05, -16.7, 24.96], [-5.05, -7.84, 25.07], [-5.05, -13.86, 25.34], [-5.05, -3.95, 25.93], [-7.08, -5.97, 26.11], [-7.08, -8.99, 26.92], [-7.08, -0.11, 27.01], [-7.08, -12.73, 27.02], [-5.05, -15.44, 27.82], [-5.05, -10.75, 27.82], [-5.05, -1.87, 27.91], [-5.07, -4.89, 28.75], [-7.09, -6.87, 28.93], [-7.08, -14.29, 29.43], [-7.07, -3.0, 29.98], [-7.08, -11.43, 29.93], [-5.07, -8.56, 30.11], [-7.05, -17.22, 30.01], [-5.05, -14.12, 31.34], [-7.04, -5.58, 31.61], [-5.05, -2.53, 31.84], [-5.07, -11.0, 31.89], [-5.04, -17.25, 31.88], [-5.08, -7.19, 32.61], [-7.18, -9.1, 33.07], [-7.0, -12.22, 33.65], [-7.02, -16.22, 33.81], [-4.93, -14.26, 34.1], [-3.03, -7.5, 7.01], [-9.1, -5.45, 7.23], [-9.1, -9.41, 7.28], [-9.1, -12.6, 8.17], [-11.12, -14.51, 8.84], [-3.03, -4.46, 9.2], [-3.03, -10.69, 9.25], [-3.03, -1.8, 9.4], [-9.09, -16.12, 9.76], [-3.03, -7.53, 9.79], [-9.1, -4.49, 11.16], [-11.12, -13.15, 11.29], [-9.1, -10.24, 11.3], [-1.01, -1.42, 11.31], [-9.1, -7.4, 11.82], [-9.1, -14.87, 12.44], [-11.12, -16.86, 12.57], [-3.03, -2.53, 13.43], [-3.03, -10.97, 13.52], [-3.03, -6.28, 13.53], [-9.1, -8.99, 14.33], [-1.01, -4.29, 14.33], [-9.1, -12.73, 14.42], [-9.1, -15.75, 15.23], [-3.03, -0.45, 15.42], [-3.03, -7.86, 16.01], [-11.12, -13.88, 16.28], [-3.03, -5.02, 16.39], [-1.01, -2.1, 16.5], [-3.03, -10.81, 16.62], [-9.1, -7.68, 17.98], [-11.12, -16.39, 18.1], [-9.1, -13.48, 18.21], [-9.1, -4.61, 18.32], [-9.1, -10.63, 18.59], [-1.01, -0.73, 19.18], [-3.03, -2.74, 19.37], [-3.03, -5.76, 20.18], [-11.12, -14.2, 20.27], [-3.03, -9.5, 20.27], [-9.1, -12.22, 21.07], [-9.1, -7.52, 21.08], [-9.1, -15.96, 21.17], [-1.01, -1.66, 21.98], [-3.03, -3.68, 22.16], [-3.03, -11.09, 22.75], [-11.12, -17.11, 23.02], [-3.03, -8.24, 23.13], [-9.1, -5.33, 23.25], [-11.12, -14.04, 23.37], [-9.1, -10.9, 24.72], [-3.03, -2.31, 24.84], [-9.1, -16.7, 24.96], [-9.1, -7.84, 25.07], [-9.1, -13.86, 25.34], [-1.01, -3.95, 25.93], [-3.03, -5.97, 26.11], [-3.03, -8.99, 26.92], [-3.03, -0.11, 27.01], [-3.03, -12.73, 27.02], [-9.1, -15.44, 27.82], [-9.1, -10.75, 27.82], [-1.01, -1.87, 27.91], [-9.1, -4.89, 28.77], [-3.04, -6.86, 28.92], [-11.12, -14.29, 29.43], [-3.04, -3.0, 29.96], [-3.03, -11.44, 29.96], [-9.12, -8.52, 30.09], [-11.12, -17.23, 30.01], [-9.1, -14.17, 31.37], [-3.13, -5.59, 31.55], [-1.03, -2.58, 31.86], [-9.08, -10.94, 31.92], [-9.08, -17.19, 31.85], [-9.15, -6.97, 32.61], [-3.0, -9.07, 33.18], [-2.95, -12.38, 33.81], [-11.08, -16.4, 33.74], [-8.93, -14.18, 34.15], [-5.6, -13.06, 56.85], [-6.91, -10.59, 56.35], [-4.23, -10.59, 54.26], [-5.56, -13.06, 52.3], [-6.88, -10.59, 51.42], [-5.59, -13.06, 49.41], [-6.9, -10.59, 48.53], [-4.21, -10.59, 46.55], [-5.56, -13.06, 44.55], [-6.88, -10.59, 43.68], [-5.59, -13.06, 41.66], [-6.9, -10.59, 40.79], [-4.27, -10.46, 38.78], [-5.63, -13.27, 36.96], [-7.14, -10.25, 35.36], [-9.64, -15.54, 56.85], [-10.95, -13.07, 56.35], [-8.27, -13.06, 54.26], [-9.61, -15.54, 52.3], [-10.92, -13.06, 51.42], [-9.63, -15.54, 49.41], [-10.95, -13.06, 48.53], [-8.25, -13.06, 46.55], [-9.61, -15.54, 44.55], [-10.92, -13.06, 43.68], [-9.63, -15.54, 41.66], [-10.95, -13.06, 40.79], [-8.23, -13.0, 38.91], [-9.62, -15.4, 37.01], [-11.02, -12.74, 36.39], [-5.6, -3.17, 56.85], [-6.91, -0.7, 56.35], [-4.23, -0.69, 54.26], [-5.56, -3.17, 52.3], [-6.88, -0.69, 51.42], [-5.59, -3.17, 49.41], [-6.9, -0.69, 48.53], [-4.21, -0.69, 46.55], [-5.56, -3.17, 44.55], [-6.88, -0.69, 43.68], [-5.59, -3.17, 41.66], [-6.9, -0.69, 40.79], [-4.22, -0.8, 38.84], [-5.54, -3.05, 36.61], [-6.91, -0.5, 35.87], [-1.55, -0.69, 56.85], [-6.91, -15.54, 56.35], [-4.23, -15.54, 54.26], [-1.52, -0.69, 52.3], [-6.88, -15.54, 51.42], [-1.55, -0.69, 49.41], [-6.9, -15.54, 48.53], [-4.21, -15.54, 46.55], [-1.52, -0.69, 44.55], [-6.88, -15.54, 43.68], [-1.55, -0.69, 41.66], [-6.9, -15.54, 40.79], [-4.21, -15.62, 38.9], [-1.44, -0.9, 36.92], [-6.92, -15.93, 36.37], [-5.6, -8.11, 56.85], [-6.91, -5.64, 56.35], [-4.23, -5.64, 54.26], [-5.56, -8.12, 52.3], [-6.88, -5.64, 51.42], [-5.59, -8.12, 49.41], [-6.9, -5.64, 48.53], [-4.21, -5.64, 46.55], [-5.56, -8.12, 44.55], [-6.88, -5.64, 43.68], [-5.59, -8.12, 41.66], [-6.9, -5.64, 40.79], [-4.16, -5.65, 38.63], [-5.55, -7.99, 36.45], [-6.87, -5.47, 35.96], [-1.55, -5.64, 56.85], [-2.86, -3.17, 56.35], [-8.27, -3.17, 54.26], [-1.52, -5.64, 52.3], [-2.83, -3.17, 51.42], [-1.55, -5.64, 49.41], [-2.86, -3.17, 48.53], [-8.25, -3.17, 46.55], [-1.52, -5.64, 44.55], [-2.83, -3.17, 43.68], [-1.55, -5.64, 41.66], [-2.86, -3.17, 40.79], [-8.16, -3.16, 38.82], [-1.56, -5.83, 36.06], [-2.8, -3.2, 35.88], [-9.64, -10.59, 56.85], [-2.86, -8.12, 56.35], [-8.27, -8.12, 54.26], [-9.61, -10.59, 52.3], [-2.83, -8.12, 51.42], [-9.63, -10.59, 49.41], [-2.86, -8.11, 48.53], [-8.25, -8.12, 46.55], [-9.61, -10.59, 44.55], [-2.83, -8.12, 43.68], [-9.63, -10.59, 41.66], [-2.86, -8.11, 40.79], [-8.22, -8.06, 38.7], [-9.49, -10.53, 36.98], [-2.87, -8.49, 35.66]], "largest_force_eV_per_A": 0.05}, "notes_on_the_results": {"warnings": ["In r²SCAN's narrower gaps the two crystals' bands overlap, so charge that passes between them may make the offsets too small."]}, "run_times": ["structure search with the learned potential PET-MAD and D3 (265 atoms): 504 s on 16 vCPUs (Intel Xeon).", "r²SCAN+rVV10 potentials and edges of a bulk crystal in our DFT code, 2 runs (5 to 20 atoms): 6 s each on 16 vCPUs (AMD EPYC).", "HSE06 band edges of a bulk crystal in our DFT code (20 atoms): 16 s on 60 vCPUs (AMD EPYC).", "HSE06 band edges of a bulk crystal in our DFT code (5 atoms): 12 s on 16 vCPUs (AMD EPYC).", "r²SCAN+rVV10 relaxation of a slab in our DFT code, 3 runs (105 to 265 atoms): 73 to 1,537 s each on 16 vCPUs (AMD EPYC).", "r²SCAN+rVV10 single point of a slab in our DFT code (265 atoms): 383 s on 60 vCPUs (AMD EPYC).", "r²SCAN+rVV10 single point of a slab in our DFT code, 2 runs (105 to 160 atoms): 114 to 195 s each on 16 vCPUs (AMD EPYC)."]}